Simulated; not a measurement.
{"formula": "CaBi2Al2O7", "space_group": "R32", "property": "band gap", "method": {"name": "HSE06, without phonons or spin–orbit coupling, but for the values that name the coupling", "program": "dft", "known_error": "In our tests on crystals other than halides to which it gave 4 to 6 eV, HSE06 missed 14 measured band gaps by 0.4 eV on average, nearly always too narrow, and 28 edges of absorption by as much, either way."}, "notes": ["HSE06's band edges were sought on its k-mesh, at points where the ground state's bands lie at or near their edges, and where its own levels pointed to a narrower gap. So a place that symmetry doesn't fix is usually taken from those bands, and is only rough.", "The change that spin–orbit coupling makes to the gap is from HSE06 made self-consistent with it.", "Coordinates of k are in the reciprocal axes of the conventional cell."], "structure": {"cell": {"a": 5.351, "c": 22.642}, "sites": [["Ca", "3a", 0, 0, 0], ["Al", "6c", 0, 0, 0.4227], ["Bi", "6c", 0, 0, 0.2188], ["O", "3b", 0, 0, 0.5], ["O", "18f", 0.0102, 0.6483, 0.066]], "relaxed_in": "r²SCAN", "starting_structure": "a guess, made by putting other elements into a structure that a learned potential had relaxed, and scaling its cell"}, "values": {"band_gap_eV": 4.59, "gap_type": "indirect", "valence_top_at": "Γ", "conduction_bottom_at": "near k = (0.33, 0.33, 0)", "least_direct_gap_eV": 4.64, "least_direct_gap_at": "near k = (0.33, 0.33, 0)", "band_gap_with_spin_orbit_eV": 4.46, "least_direct_gap_with_spin_orbit_eV": 4.5}, "ground_state": {"method": "r²SCAN", "program": "dft", "energy_above_hull_meV_per_atom": 79, "band_gap_eV": 3.81, "band_gap_with_spin_orbit_eV": 3.66, "magnetic_order": "none"}, "run_times": {"this_property": ["HSE06 single point with band energies, 2 runs (12 atoms): 15 s (25 k-points, bands at 3 k-points) and 22 s (36 k-points, bands at 4 k-points) on 16 vCPUs (AMD EPYC).", "HSE06+SOC single point with band energies (12 atoms, 25 k-points, bands at 3 k-points): 1.9 min on 16 vCPUs (AMD EPYC).", "Together these used 40 vCPU-minutes."]}}